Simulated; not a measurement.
{"material": "Pnma Ni₂Si(100) on P3₁21 Te(10-10)", "family": "metals on semiconductors and insulators", "design": {"substrate": "Te", "film": "Ni2Si", "fit": 1}, "method": "One abrupt interface between two stoichiometric slabs in vacuum, at 0 K, with the film strained to the substrate. Indices are on the axes of each space group's standard setting. Each crystal was relaxed beforehand in r²SCAN+rVV10 in VASP. The learned potential PET-MAD ranked its faces and endings, and with D3 chose the arrangement, and but for magnetic metals and some other magnets set the film's thinning and inner displacements and each slab's far face, which DFT holds as they are. r²SCAN+rVV10 in our DFT code (PAW, 480 eV, dipole correction) relaxed up to 6 Å on each side of the interface, and the same atoms of each slab alone, for up to three pairs of endings. The values are those of the pair with the highest work of separation less the cost of its two cuts, which is the potential's less what the bare slabs gain in DFT. Band edges are those of the unstrained bulk crystals in HSE06, plus any spin–orbit shift from r²SCAN in VASP, lined up by the atoms' potentials in each slab's middle, and followed to the interface along any field there.", "check_against_measurements": {"summary": "The barriers were compared with published measurements on 249 pairs, whatever face was measured and with a pair's two barriers related by its measured gap, and were 0.45 eV off for electrons and 0.53 for holes (root mean square), with the largest misses on wide gaps. Their differences between two substrates under one metal beat predicting none, though for electrons only narrowly without the gaps of over 5 eV, but those between two metals on one substrate didn't: they were 0.44 eV off against 0.38, though 70% of those measured at 0.2 eV or more had the right sign. The works were compared with those of 62 pairs, mostly from liquid drops on ceramics or glass and then raised by 28% (the median by which the solid metals' calculated surface energies exceed their liquids' measured surface tensions), and were 0.76 J/m² too high on average, most of all on nitrides, SiC and diamond, and their differences were worse than predicting none (1.04 against 0.54 J/m²). The dipole is unchecked. Where two metals' barriers were calculated to differ by 0.65 eV or more, the measured difference was typically a third of that, so a ranking of metals is the calculation's, and may not hold in real contacts. The 25 electron barriers that were calculated at 0.6 eV or less, with 1.5 eV or more for holes, were 0.5 eV too low on average. About a fifth of the library was added after this comparison: most of its magnets, ordered alloys and semimetals, every crystal of over 24 atoms, and those with Pr, Nd or a noble gas. Eleven electron barriers with those metals, seven of them Cr's, were then 0.77 eV off, or 0.43 without Cr on BN, which was 2.2 eV too low. Three more were stopped unfinished.", "properties": {"electron barrier": {"bar": "missed, with an error in a change of substrate of 0.63 eV, against a bar of 0.40 and 1.31 for predicting no change", "least_change_taken_as_resolved": "0.65 eV"}, "hole barrier": {"bar": "missed, with an error in a change of substrate of 0.80 eV, against a bar of 0.40 and 1.71 for predicting no change", "least_change_taken_as_resolved": "0.8 eV"}}, "failed": {"a barrier's change between two metals on one substrate": "an error of 0.44 eV, against a bar of 0.40 and 0.38 for predicting no change", "work of separation": "an error in a change of 1.04 J/m², against a bar of 0.45 and 0.54 for predicting no change"}}, "known_limit": "Against measurements of liquid metals on crystals with a gap, this method's works of separation did worse than predicting no change. They are those of ideal, clean faces, and can be many times the measured ones, above all on diamond, SiC and nitrides.", "warnings": ["Nothing tests how far the two crystals would react in time, or whether this interface could be grown. Other faces, endings or oxygen contents can give very different values."], "caution": "Some of these results are doubtful; see the notes after them.", "substrate": {"formula": "Te", "space_group": "P3_121", "lattice_lengths_A": [4.467, 4.467, 5.95], "face": "(10-10)", "cells_in_the_ending": 1, "outer_planes_before_relaxing": "Te, Te at 1.0 Å, Te at 2.1 Å", "hse06_gap_eV": 0.41, "r2scan_rvv10_gap_without_spin_orbit_coupling_eV": 0.34, "spin_orbit_coupling_included": true, "bare_ionisation_energy_eV": 4.7, "bare_electron_affinity_eV": 4.29}, "film": {"formula": "Ni2Si", "space_group": "Pnma", "lattice_lengths_A": [4.913, 3.698, 6.996], "face": "(100)", "cells_in_the_ending": 1, "outer_planes_before_relaxing": "Ni, Ni at 0.4 Å, NiSi at 1.1 Å, NiSi at 1.7 Å", "on_the_relaxed_bare_face": "each element's outermost atom lies at a depth of 0.0 Å for Ni and 0.8 Å for Si", "note": "The lattice lengths are the unstrained crystal's, and the bare levels the strained film's.", "bare_work_function_eV": 4.51}, "fit": "4 cells of Ni₂Si(100) on 4 of Te(10-10), with [010] along [1-21-3], in 106.3 Å² and 192 atoms; the film is strained by +3.1% and −0.4% in the plane and −1.2% along its normal", "values": {"electron_barrier_eV": 0.22, "hole_barrier_eV": 0.19, "work_of_separation_J_per_m2": 2.13, "shortest_distance_across_A": 2.46, "interface_dipole_eV": -0.0}, "standard_errors": {}, "definitions": {"electron_barrier_eV": "The substrate's conduction edge less the Fermi level.", "hole_barrier_eV": "The Fermi level less the substrate's valence edge.", "work_of_separation_J_per_m2": "The energy to part the interface into two relaxed slabs, with the film still strained.", "shortest_distance_across_A": "The shortest distance between an atom of the substrate and one of the film.", "interface_dipole_eV": "How far joining raises the film's levels against the substrate's, from where a common vacuum level puts them."}, "search": ["the learned potential PET-MAD, with D3's dispersion, relaxed 48 placings of 3 pairs of endings, and has a work of separation of 2.25 J/m² for this one", "Te ends, before relaxing and in one cell of its face, in Te, Te at 1.0 Å, Te at 2.1 Å", "Ni₂Si ends, before relaxing and in one cell of its face, in Ni, Ni at 0.4 Å, NiSi at 1.1 Å, NiSi at 1.7 Å"], "other_endings": ["in the same DFT with Ni₂Si ending in Ni, NiSi at 0.7 Å, NiSi at 1.3 Å, Ni at 2.0 Å, which ranks 0.43 J/m² behind: electron barrier 0.22 eV, hole barrier 0.19 eV, dipole +0.26 eV and work of separation 1.59 J/m², with a bare work function of 4.77 eV for Ni₂Si and Ni–Te nearest across (its joined cell's furthest atom, of Te, moved 1.73 Å; less sure, for a rearranged joined cell)", "in the same DFT with Ni₂Si ending in NiSi, NiSi at 0.7 Å, Ni at 1.4 Å, Ni at 1.8 Å, which ranks 0.78 J/m² behind: electron barrier 0.22 eV, hole barrier 0.19 eV, dipole +0.12 eV and work of separation 1.34 J/m², with a bare work function of 4.63 eV for Ni₂Si and Ni–Te nearest across (its joined cell's furthest atom, of Te, moved 1.63 Å; less sure, for a rearranged joined cell)"], "bonding": "shortest distance across 2.46 Å (Ni–Te, the film's atom first); contacts within 1.17 times their covalent radii and 0.7 Å of both atoms' shortest: Ni–Te 28.2 per nm² at 2.46–2.94 Å", "structure": {"cell_A": [[4.467, 5.95, 0.0], [-13.4, 5.95, 0.0], [0.0, 0.0, 48.0]], "symbols": "Te Te Te Te Te Te Te Te Te Te Te Te Te Te Te Te Te Te Te Te Te Te Te Te Te Te Te Te Te Te Te Te Te Te Te Te Te Te Te Te Te Te Te Te Te Te Te Te Te Te Te Te Te Te Te Te Te Te Te Te Te Te Te Te Te Te Te Te Te Te Te Te Ni Si Si Ni Ni Ni Ni Si Si Ni Ni Ni Ni Si Si Ni Ni Ni Ni Si Si Ni Ni Ni Ni Si Si Ni Ni Ni Ni Si Si Ni Ni Ni Ni Si Si Ni Ni Ni Ni Si Si Ni Ni Ni Ni Si Si Ni Ni Ni Ni Si Si Ni Ni Ni Ni Si Si Ni Ni Ni Ni Si Si Ni Ni Ni Ni Si Si Ni Ni Ni Ni Si Si Ni Ni Ni Ni Si Si Ni Ni Ni Ni Si Si Ni Ni Ni Ni Si Si Ni Ni Ni Ni Si Si Ni Ni Ni Ni Si Si Ni Ni Ni Ni Si Si Ni Ni Ni", "substrate_atoms": 72, "positions_from_the_learned_potential_A": [[-6.18, 5.84, 7.1], [-7.86, 7.85, 8.01], [-6.12, 9.83, 9.12], [-8.36, 5.94, 11.02], [-5.65, 7.93, 12.03], [-8.34, 9.92, 13.06], [-6.11, 5.95, 14.87], [-7.88, 7.93, 15.9], [-6.11, 9.92, 16.93], [-8.34, 5.95, 18.74], [-5.65, 7.93, 19.77], [-8.34, 9.92, 20.79], [-6.11, 5.95, 22.61], [-7.88, 7.93, 23.64], [-6.08, 9.94, 24.66], [-8.34, 6.1, 26.44], [-5.6, 7.54, 28.64], [-11.39, 5.09, 28.37], [-1.72, 5.84, 7.1], [-3.4, 7.85, 8.01], [-6.12, 3.88, 9.12], [-3.89, 5.94, 11.02], [-1.18, 7.93, 12.03], [-8.34, 3.97, 13.06], [-1.64, 5.95, 14.87], [-3.42, 7.93, 15.9], [-6.11, 3.97, 16.93], [-3.87, 5.95, 18.74], [-1.18, 7.93, 19.77], [-8.34, 3.97, 20.79], [-1.64, 5.95, 22.61], [-3.42, 7.93, 23.64], [-6.12, 3.99, 24.67], [-3.64, 6.14, 27.1], [-1.14, 7.69, 27.36], [-7.46, 4.3, 28.6], [-10.65, 5.84, 7.1], [1.07, 1.9, 8.01], [2.82, 3.88, 9.12], [-12.83, 5.94, 11.02], [-10.12, 7.93, 12.03], [0.59, 3.97, 13.06], [-10.57, 5.95, 14.87], [1.05, 1.98, 15.9], [2.83, 3.97, 16.93], [-12.81, 5.95, 18.74], [-10.12, 7.93, 19.77], [0.59, 3.97, 20.79], [-10.57, 5.95, 22.61], [1.05, 1.98, 23.64], [3.14, 4.31, 24.91], [0.19, 0.67, 26.0], [-9.41, 8.2, 28.17], [2.63, 5.76, 28.72], [2.75, 5.84, 7.1], [-3.4, 1.9, 8.01], [-1.65, 3.88, 9.12], [0.57, 5.94, 11.02], [-1.18, 1.98, 12.03], [-3.87, 3.97, 13.06], [2.83, 5.95, 14.87], [-3.42, 1.98, 15.9], [-1.64, 3.97, 16.93], [0.59, 5.95, 18.74], [-1.18, 1.98, 19.77], [-3.87, 3.97, 20.79], [2.83, 5.95, 22.61], [-3.42, 1.98, 23.64], [-1.6, 4.01, 24.69], [0.51, 5.66, 26.33], [0.4, 2.86, 28.71], [-3.06, 3.36, 28.45], [0.54, 2.64, 40.9], [-1.25, 4.07, 40.82], [-2.98, 7.86, 40.45], [-1.16, 6.38, 40.32], [0.72, 4.87, 39.8], [-3.46, 5.86, 39.37], [-1.57, 4.36, 38.59], [0.25, 2.88, 38.61], [-1.44, 6.61, 38.08], [-3.25, 8.07, 37.99], [0.43, 5.16, 37.33], [-3.1, 5.54, 36.89], [0.56, 2.64, 36.31], [-1.26, 4.1, 36.16], [-2.94, 7.82, 35.71], [-1.12, 6.36, 35.56], [0.82, 4.78, 34.95], [-3.51, 5.93, 34.5], [-1.58, 4.36, 33.9], [0.23, 2.91, 33.75], [-1.43, 6.6, 33.27], [-3.24, 8.06, 33.13], [0.41, 5.22, 32.58], [-3.15, 5.58, 32.08], [0.58, 2.6, 31.49], [-1.21, 4.1, 31.32], [-2.89, 7.78, 30.82], [-1.14, 6.31, 30.85], [0.9, 4.74, 30.24], [-3.68, 5.83, 29.64], [-5.04, 7.1, 40.9], [-6.83, 8.53, 40.82], [-13.03, 6.37, 40.45], [-6.74, 10.84, 40.32], [-4.86, 9.33, 39.8], [-9.04, 10.33, 39.37], [-7.15, 8.82, 38.59], [-5.33, 7.34, 38.61], [-11.49, 5.12, 38.08], [0.1, 0.64, 37.99], [-5.15, 9.62, 37.33], [-8.68, 10.01, 36.89], [-5.02, 7.1, 36.31], [-6.84, 8.56, 36.16], [-12.98, 6.33, 35.71], [-6.7, 10.82, 35.56], [-4.77, 9.25, 34.95], [-9.09, 10.39, 34.51], [-7.15, 8.83, 33.91], [-5.34, 7.37, 33.75], [-11.47, 5.14, 33.28], [0.1, 0.65, 33.19], [-5.18, 9.67, 32.56], [-8.66, 9.98, 32.13], [-5.04, 7.13, 31.5], [-6.84, 8.6, 31.32], [-12.95, 6.3, 30.94], [-6.65, 10.81, 30.83], [-4.68, 9.26, 30.15], [-8.94, 10.29, 29.72], [2.78, 5.61, 40.9], [0.98, 7.05, 40.82], [-5.22, 4.89, 40.45], [-3.39, 3.4, 40.32], [-1.51, 1.89, 39.8], [-5.69, 2.89, 39.37], [0.66, 7.34, 38.59], [2.48, 5.85, 38.61], [-3.67, 3.64, 38.08], [-5.48, 5.1, 37.99], [-1.8, 2.18, 37.33], [-5.33, 2.57, 36.89], [2.79, 5.62, 36.31], [0.97, 7.08, 36.16], [-5.17, 4.84, 35.71], [-3.35, 3.39, 35.56], [-1.41, 1.83, 34.95], [-5.75, 2.94, 34.5], [0.65, 7.35, 33.91], [2.47, 5.88, 33.78], [-3.67, 3.65, 33.28], [-5.51, 5.12, 33.2], [-1.85, 2.19, 32.55], [-5.33, 2.56, 32.11], [2.81, 5.63, 31.53], [0.94, 7.08, 31.22], [-5.17, 4.73, 30.98], [-3.31, 3.4, 30.88], [-1.45, 1.84, 30.1], [-5.45, 2.64, 29.67], [-7.27, 4.13, 40.9], [-9.07, 5.56, 40.82], [-10.8, 9.35, 40.45], [-8.97, 7.87, 40.32], [-7.1, 6.35, 39.8], [-11.28, 7.35, 39.37], [-9.39, 5.85, 38.59], [-7.57, 4.37, 38.61], [-9.25, 8.1, 38.08], [2.33, 3.61, 37.99], [-7.39, 6.64, 37.33], [-10.92, 7.03, 36.89], [-7.26, 4.13, 36.31], [-9.08, 5.59, 36.16], [-10.75, 9.31, 35.71], [-8.93, 7.85, 35.56], [-7.0, 6.3, 34.94], [-11.33, 7.41, 34.5], [-9.38, 5.85, 33.91], [-7.58, 4.37, 33.82], [-9.23, 8.1, 33.29], [2.33, 3.62, 33.18], [-7.44, 6.7, 32.53], [-10.86, 7.03, 32.11], [-7.28, 4.08, 31.59], [-9.03, 5.6, 31.23], [-10.67, 9.25, 30.96], [-8.85, 7.81, 30.65], [-6.87, 6.09, 30.2], [-11.23, 7.28, 29.68]], "relaxed_positions_A": [[-6.18, 5.84, 7.1], [-7.86, 7.85, 8.01], [-6.12, 9.83, 9.12], [-8.36, 5.94, 11.02], [-5.65, 7.93, 12.03], [-8.34, 9.92, 13.06], [-6.11, 5.95, 14.87], [-7.88, 7.93, 15.9], [-6.11, 9.92, 16.93], [-8.34, 5.95, 18.74], [-5.65, 7.93, 19.77], [-8.34, 9.92, 20.79], [-6.11, 5.95, 22.61], [-7.88, 7.93, 23.64], [-6.1, 9.98, 24.62], [-8.11, 6.25, 26.38], [-5.37, 7.5, 28.66], [-11.13, 4.96, 28.47], [-1.72, 5.84, 7.1], [-3.4, 7.85, 8.01], [-6.12, 3.88, 9.12], [-3.89, 5.94, 11.02], [-1.18, 7.93, 12.03], [-8.34, 3.97, 13.06], [-1.64, 5.95, 14.87], [-3.42, 7.93, 15.9], [-6.11, 3.97, 16.93], [-3.87, 5.95, 18.74], [-1.18, 7.93, 19.77], [-8.34, 3.97, 20.79], [-1.64, 5.95, 22.61], [-3.42, 7.93, 23.64], [-6.14, 3.98, 24.65], [-3.8, 5.42, 27.12], [-1.29, 6.8, 28.21], [-7.37, 4.38, 28.6], [-10.65, 5.84, 7.1], [1.07, 1.9, 8.01], [2.82, 3.88, 9.12], [-12.83, 5.94, 11.02], [-10.12, 7.93, 12.03], [0.59, 3.97, 13.06], [-10.57, 5.95, 14.87], [1.05, 1.98, 15.9], [2.83, 3.97, 16.93], [-12.81, 5.95, 18.74], [-10.12, 7.93, 19.77], [0.59, 3.97, 20.79], [-10.57, 5.95, 22.61], [1.05, 1.98, 23.64], [3.02, 4.33, 24.88], [0.26, 0.74, 25.96], [-9.38, 8.28, 28.16], [2.78, 5.72, 28.73], [2.75, 5.84, 7.1], [-3.4, 1.9, 8.01], [-1.65, 3.88, 9.12], [0.57, 5.94, 11.02], [-1.18, 1.98, 12.03], [-3.87, 3.97, 13.06], [2.83, 5.95, 14.87], [-3.42, 1.98, 15.9], [-1.64, 3.97, 16.93], [0.59, 5.95, 18.74], [-1.18, 1.98, 19.77], [-3.87, 3.97, 20.79], [2.83, 5.95, 22.61], [-3.42, 1.98, 23.64], [-1.53, 3.99, 24.62], [0.65, 5.43, 26.29], [0.46, 2.83, 28.76], [-3.21, 2.89, 28.38], [0.57, 2.74, 40.97], [-1.23, 4.17, 40.89], [-2.96, 7.96, 40.52], [-1.13, 6.48, 40.38], [0.74, 4.96, 39.87], [-3.43, 5.96, 39.43], [-1.55, 4.46, 38.65], [0.28, 2.98, 38.67], [-1.41, 6.71, 38.14], [-3.23, 8.17, 38.06], [0.46, 5.26, 37.4], [-3.07, 5.64, 36.96], [0.59, 2.74, 36.37], [-1.23, 4.2, 36.22], [-2.91, 7.92, 35.77], [-1.09, 6.46, 35.63], [0.87, 4.86, 34.97], [-3.52, 6.05, 34.53], [-1.55, 4.46, 33.98], [0.24, 3.0, 33.72], [-1.4, 6.7, 33.35], [-3.2, 8.16, 33.18], [0.36, 5.32, 32.57], [-3.03, 5.63, 32.1], [0.63, 2.64, 31.49], [-1.16, 4.17, 31.23], [-2.83, 7.9, 30.93], [-1.06, 6.4, 30.7], [0.98, 4.78, 30.24], [-3.5, 6.04, 29.65], [-5.02, 7.2, 40.97], [-6.81, 8.63, 40.89], [-13.01, 6.47, 40.52], [-6.72, 10.94, 40.38], [-4.84, 9.43, 39.87], [-9.02, 10.43, 39.43], [-7.13, 8.92, 38.65], [-5.31, 7.44, 38.67], [-11.46, 5.22, 38.14], [0.12, 0.74, 38.06], [-5.13, 9.72, 37.4], [-8.66, 10.1, 36.96], [-5.0, 7.2, 36.37], [-6.82, 8.66, 36.22], [-12.96, 6.43, 35.77], [-6.68, 10.92, 35.63], [-4.71, 9.32, 34.98], [-9.1, 10.51, 34.55], [-7.12, 8.92, 33.98], [-5.33, 7.47, 33.71], [-11.45, 5.21, 33.35], [0.13, 0.73, 33.19], [-5.16, 9.75, 32.57], [-8.62, 10.03, 32.18], [-4.96, 7.24, 31.46], [-6.81, 8.67, 31.24], [-12.92, 6.36, 30.93], [-6.63, 10.91, 30.93], [-4.74, 9.46, 30.09], [-8.79, 10.27, 29.75], [2.8, 5.71, 40.97], [1.01, 7.15, 40.89], [-5.19, 4.98, 40.52], [-3.37, 3.5, 40.38], [-1.49, 1.99, 39.87], [-5.67, 2.99, 39.43], [0.69, 7.43, 38.65], [2.51, 5.95, 38.67], [-3.65, 3.73, 38.14], [-5.46, 5.2, 38.06], [-1.78, 2.28, 37.4], [-5.31, 2.67, 36.96], [2.82, 5.72, 36.37], [1.0, 7.17, 36.22], [-5.14, 4.94, 35.77], [-3.33, 3.48, 35.63], [-1.36, 1.9, 34.97], [-5.75, 3.08, 34.53], [0.69, 7.44, 33.97], [2.48, 5.98, 33.75], [-3.64, 3.75, 33.34], [-5.45, 5.21, 33.17], [-1.85, 2.37, 32.56], [-5.24, 2.6, 32.13], [2.87, 5.66, 31.55], [1.02, 7.15, 31.29], [-5.08, 4.9, 30.95], [-3.26, 3.52, 30.78], [-1.43, 1.85, 30.14], [-5.52, 2.93, 29.72], [-7.25, 4.22, 40.97], [-9.04, 5.66, 40.89], [-10.78, 9.45, 40.52], [-8.95, 7.96, 40.38], [-7.07, 6.45, 39.87], [-11.25, 7.45, 39.43], [-9.36, 5.95, 38.65], [-7.54, 4.47, 38.67], [-9.23, 8.2, 38.14], [2.36, 3.71, 38.06], [-7.36, 6.74, 37.4], [-10.89, 7.13, 36.96], [-7.23, 4.23, 36.37], [-9.05, 5.69, 36.22], [-10.73, 9.41, 35.77], [-8.91, 7.95, 35.63], [-6.94, 6.36, 34.97], [-11.34, 7.53, 34.54], [-9.35, 5.93, 33.98], [-7.56, 4.49, 33.74], [-9.21, 8.18, 33.37], [2.36, 3.7, 33.19], [-7.42, 6.82, 32.54], [-10.8, 7.11, 32.17], [-7.2, 4.18, 31.53], [-8.99, 5.68, 31.24], [-10.63, 9.3, 30.96], [-8.83, 7.87, 30.67], [-6.86, 6.23, 30.18], [-11.12, 7.27, 29.71]], "largest_force_eV_per_A": 0.068}, "notes_on_the_results": {"warnings": ["The joined cell has rearranged, moving an atom of Te in Te by 2.8 Å, and another search could end elsewhere."]}, "run_times": ["structure search with the learned potential PET-MAD and D3 (192 atoms): 508 s on 16 vCPUs (AMD EPYC).", "r²SCAN+rVV10 potentials and edges of a bulk crystal in our DFT code (3 atoms): 4 s on 16 vCPUs (AMD EPYC).", "HSE06 band edges of a bulk crystal in our DFT code (3 atoms): 7 s on 16 vCPUs (AMD EPYC).", "r²SCAN+rVV10 relaxation of a slab in our DFT code, 7 runs (72 to 192 atoms): 159 to 1,846 s each on 16 vCPUs (AMD EPYC).", "r²SCAN+rVV10 single point of a slab in our DFT code, 7 runs (72 to 192 atoms): 114 to 878 s each on 16 vCPUs (AMD EPYC, Intel Xeon)."]}